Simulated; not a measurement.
{"formula": "MnTa2S5", "space_group": "Cmcm", "property": "phonon spectrum", "method": {"name": "harmonic phonons by finite displacements in r²SCAN+rVV10", "program": "Our DFT code for the forces and phonopy 4.13 for the interpolation, with our own scripts for the force constants and sums", "known_error": "In our tests of r²SCAN, 11 of 136 crystals with a measured structure had an imaginary mode, and in 7 crystals whose lowest mode was at 20i to 73i cm⁻¹, VASP's lay within 9 cm⁻¹ of it."}, "notes": ["The force constants are from frozen waves at 8 distinct wavevectors, on a superlattice that is at least 6 Å across. The softest waves were calculated again with more k-points.", "Its magnetic state has less symmetry than its space group, as has any distortion that comes with it, which can split modes, and where it makes two kinds of one named point, the softer is listed.", "The electrons are smeared by 0.15 eV, which weakens any anomaly that comes from the Fermi surface.", "The zone's boundary is listed only where a wave doubles the cell.", "The k-points can move a metal's low modes far: in our tests a denser mesh raised one by half in one metal, and made a large imaginary one real in another.", "The dispersion's lines are in the reciprocal axes of the conventional cell, and run from Γ up to the wave that doubles the primitive cell. A point with * is interpolated, which is least sure for the lowest branches, and can make a real mode imaginary. On a superlattice under 10 Å across, a low mode with * can be off by half or more, as one was in our test of HfVGe. The moments make some equivalent directions unlike. Each line is only one of those, and its indices don't say which.", "A negative frequency is an imaginary one.", "Wavevectors q are in the reciprocal axes of the conventional cell. After ≡ comes the shortest equivalent one.", "The values leave out spin–orbit coupling.", "The remaining notes are on the crystal's structure and ground state.", "r²SCAN+rVV10 can give a metal moments that are too large, or that the real one lacks, and can choose the wrong order."], "caution": "Some of these results are doubtful; see the notes after them.", "structure": {"cell": {"a": 3.416, "b": 12.658, "c": 15.209}, "sites": [["Mn", "4c", 0, 0.1616, 0.25], ["Ta", "8f", 0, 0.2883, 0.6016], ["S", "4c", 0, 0.7854, 0.25], ["S", "8f", 0, 0.0738, 0.12], ["S", "8f", 0, 0.3437, 0.0578]], "relaxed_in": "r²SCAN+rVV10", "starting_structure": "a guess, made by putting other elements into another crystal's structure, and relaxing or resizing it with learned potentials"}, "values": {"has_imaginary_modes": true, "most_imaginary_frequency_cm-1": -14, "most_imaginary_at": "q = (1, 0, 0) ≡ (0, 1, 0)", "highest_frequency_cm-1": 403, "optical_frequencies_at_gamma_cm-1": [34, 36, 48, 58, 70, 71, 84, 90, 100, 114, 116, 118, 123, 124, 131, 136, 144, 196, 196, 240, 246, 263, 266, 266, 266, 268, 277, 286, 291, 296, 302, 317, 319, 320, 325, 326, 331, 345, 345, 352, 369, 392, 394, 401, 403], "frequencies_at_zone_boundary_cm-1": {"q = (1, 0, 0) ≡ (0, 1, 0)": [-14, 26, 43, 49, 56, 56, 61, 71, 73, 90, 91, 100, 114, 116, 117, 123, 124, 137, 141, 144, 195, 196, 234, 243, 260, 262, 263, 263, 268, 279, 290, 296, 299, 300, 312, 319, 320, 328, 334, 336, 339, 342, 351, 371, 393, 395, 402, 402], "q = (0, 0, 1/2)": [8, 8, 29, 29, 51, 51, 63, 63, 67, 67, 99, 99, 115, 115, 124, 124, 136, 136, 140, 140, 196, 196, 244, 244, 265, 265, 266, 266, 273, 273, 289, 289, 299, 299, 318, 318, 320, 320, 332, 332, 341, 341, 364, 364, 393, 393, 402, 402], "q = (1, 0, 1/2) ≡ (0, 1, 1/2)": [37, 37, 39, 39, 54, 54, 69, 69, 72, 72, 101, 101, 114, 114, 123, 123, 135, 135, 138, 138, 195, 195, 239, 239, 261, 261, 263, 263, 272, 272, 295, 295, 299, 299, 319, 319, 320, 320, 335, 335, 339, 339, 363, 363, 394, 394, 402, 402], "q = (1/2, 1/2, 0)": [73, 74, 76, 77, 84, 89, 93, 98, 99, 104, 123, 123, 127, 128, 139, 140, 142, 142, 250, 252, 260, 260, 273, 274, 281, 282, 282, 285, 287, 290, 312, 314, 315, 315, 323, 324, 328, 329, 334, 334, 344, 345, 360, 360, 383, 384, 390, 390], "q = (1/2, 1/2, 1/2)": [73, 73, 76, 76, 89, 89, 94, 94, 103, 103, 124, 124, 127, 127, 141, 141, 142, 142, 251, 251, 265, 265, 270, 270, 282, 282, 284, 284, 289, 289, 314, 314, 316, 316, 324, 324, 326, 326, 335, 335, 344, 344, 361, 361, 384, 384, 390, 390]}, "dispersion_cm-1": {"(ζ, 0, 0)": {"ζ = 0": [0, 0, 0, 34, 36, 48, 58, 70, 71, 84, 90, 100, 114, 116, 118, 123, 124, 131, 135, 144, 196, 196, 240, 246, 263, 266, 266, 266, 268, 277, 286, 291, 296, 302, 317, 319, 320, 325, 326, 331, 345, 345, 352, 369, 392, 394, 401, 403], "ζ = 1/2*": [73, 74, 76, 77, 85, 89, 93, 98, 99, 104, 123, 123, 127, 128, 139, 140, 142, 142, 250, 252, 259, 261, 273, 274, 280, 281, 284, 285, 287, 290, 312, 314, 315, 316, 323, 324, 327, 330, 333, 335, 344, 345, 360, 361, 383, 384, 390, 390], "ζ = 1": [-14, 26, 43, 49, 56, 56, 61, 71, 73, 90, 91, 100, 114, 116, 117, 123, 124, 137, 141, 144, 195, 196, 234, 243, 260, 262, 263, 263, 268, 279, 290, 296, 299, 300, 312, 319, 320, 328, 334, 336, 339, 342, 351, 371, 393, 395, 402, 402]}, "(0, ζ, 0)": {"ζ = 0": [0, 0, 0, 34, 36, 48, 58, 70, 71, 84, 90, 100, 114, 116, 118, 123, 124, 131, 135, 144, 196, 196, 240, 246, 263, 266, 266, 266, 268, 277, 286, 291, 296, 302, 317, 319, 320, 325, 326, 331, 345, 345, 352, 369, 392, 394, 401, 403], "ζ = 1/2*": [-9, 18, 28, 45, 46, 52, 60, 71, 73, 87, 91, 100, 114, 115, 118, 123, 123, 134, 138, 144, 195, 196, 237, 244, 262, 264, 264, 265, 268, 278, 288, 295, 296, 302, 314, 319, 320, 326, 329, 333, 342, 345, 352, 370, 392, 395, 401, 403], "ζ = 1": [-14, 26, 43, 49, 56, 56, 61, 71, 73, 90, 91, 100, 114, 116, 117, 123, 124, 137, 141, 144, 195, 196, 234, 243, 260, 262, 263, 263, 268, 279, 290, 296, 299, 300, 312, 319, 320, 328, 334, 336, 339, 342, 351, 371, 393, 395, 402, 402]}, "(0, 0, ζ)": {"ζ = 0": [0, 0, 0, 34, 36, 48, 58, 70, 71, 84, 90, 100, 114, 116, 118, 123, 124, 131, 135, 144, 196, 196, 240, 246, 263, 266, 266, 266, 268, 277, 286, 291, 296, 302, 317, 319, 320, 325, 326, 331, 345, 345, 352, 369, 392, 394, 401, 403], "ζ = 5/24*": [-3, 13, 19, 27, 43, 47, 62, 68, 69, 77, 95, 99, 113, 118, 122, 123, 126, 133, 136, 144, 196, 196, 241, 245, 264, 266, 266, 267, 269, 276, 287, 291, 296, 301, 317, 319, 320, 322, 327, 333, 342, 344, 356, 368, 392, 394, 401, 403], "ζ = 1/4*": [-3, 15, 19, 29, 41, 50, 62, 66, 69, 75, 96, 99, 113, 118, 123, 123, 128, 134, 136, 144, 196, 196, 241, 245, 264, 265, 266, 267, 269, 276, 287, 291, 297, 301, 317, 319, 320, 322, 328, 334, 341, 344, 357, 368, 393, 394, 401, 403], "ζ = 1/2": [8, 8, 29, 29, 51, 51, 63, 63, 67, 67, 99, 99, 115, 115, 124, 124, 136, 136, 140, 140, 196, 196, 244, 244, 265, 265, 266, 266, 273, 273, 289, 289, 299, 299, 318, 318, 320, 320, 332, 332, 341, 341, 364, 364, 393, 393, 402, 402]}}, "density_of_states": {"bin_width_cm-1": 25, "percent_of_modes": [1, 3, 7, 10, 9, 9, 0, 1, 2, 4, 10, 10, 11, 11, 4, 7, 1], "percent_imaginary": "<0.1"}, "mean_frequency_cm-1": null, "zero_point_energy_meV_per_atom": null, "vibrational_entropy_J_per_K_mol_atoms": null, "isochoric_heat_capacity_J_per_K_mol_atoms": null}, "ground_state": {"method": "r²SCAN+rVV10", "program": "our DFT code", "energy_above_hull_meV_per_atom": 132, "magnetic_order": "antiferromagnetic"}, "notes_on_the_results": {"notes": ["There are imaginary modes at 1 of the 8 wavevectors that were calculated. The lowest calculated mode is 14i cm⁻¹ at the zone-boundary point q = (1, 0, 0) ≡ (0, 1, 0). It has 61% of its kinetic energy on Ta and 29% on S, and moves the atoms mostly along c. So in r²SCAN the crystal would distort at 0 K, but that functional can invent such a mode in a magnetic metal. In our test it gave a stable ferromagnet (hcp Co) a mode of about 250i cm⁻¹ in two codes, where PBEsol has a real one at 266 cm⁻¹.", "The sums over the modes don't count as values, since they need every mode to be real. With every imaginary mode taken as a real one of the same size, the sums over the zone give a mean frequency of 227 cm⁻¹, a zero-point energy of 42.3 meV per atom, and at 298 K an entropy of 28.5 and a heat capacity of 22.2 J/(K·mol of atoms). The lowest gap in the spectrum runs from 371 to 383 cm⁻¹.", "It's calculated as a metal, without LO–TO splitting, so if the real crystal has a gap, the top of each band of modes may be too low.", "The forces are those of its calculated antiferromagnetic order at 0 K.", "The remaining notes are on the crystal's structure and ground state.", "Against the structure on which the magnetic orders were first compared, the lowest one's relaxation shifts atoms by up to 0.11 Å.", "The ground state's bands, in r²SCAN+rVV10, touch or overlap only slightly, and that functional can close a real gap."]}, "run_times": {"this_property": ["Our DFT code, r²SCAN+rVV10 single point, 140 runs (spin-polarised): from 30 s (32 atoms, 72 k-points) to 5.9 min (64 atoms, 72 k-points) on 16 vCPUs, summing to 5.0 h.", "phonopy, phonon spectrum and thermal properties from given force constants (16 atoms): 2 s on 4 vCPUs (AMD EPYC).", "phonopy, phonon density of states from given force constants (16 atoms): 2 s on 4 vCPUs (AMD EPYC).", "phonopy, phonon dispersion from given force constants (16 atoms): 1 s on 4 vCPUs (AMD EPYC).", "Together these used 80 vCPU-hours."]}}